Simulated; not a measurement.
{"series": "Single impacts of Ar at 35 eV on bare amorphous InGaZnO₄, along the normal", "what_changes": "the aim", "about": "These values are gathered from the members' own records, and the series may have further members that aren't given here. A pair of members is compared in the methods that have both. The methods disagree on it if two put it in opposite orders, each by more than any stated margin, and it's otherwise too close to tell if one is within that margin. Signs are counted likewise. A percentage is null where the mean size is within the margin. Agreement between methods doesn't show that they're right.", "quantities": [{"quantity": "the share of its energy that the projectile takes away, in %", "methods_and_checks": ["Each value is from one trajectory of a neutral atom into a slab at rest, by Born–Oppenheimer dynamics in VASP in the functional that is named. It hasn't been checked against measurements. The periodic cells are small, which can change what leaves and the damage. Such cells were tested against much larger ones with Ar, on a learned potential. Where either cell lost an atom off its top, both lost as many in about 70%. The counts of broken bonds differed by 28% of their mean. Bonds are judged by distance."], "members": [{"member": "a point 0.1 Å from the highest In atom", "note": "In r²SCAN: The Ar is reflected, and keeps 11.03 eV (31.5% of its energy). Nothing else leaves within 316 fs. The computing time ran out before the impact was over, so the slab wasn't relaxed. The run in r²SCAN was stopped early, at 316 fs. Its own record lists a doubt.", "r²SCAN": 31.5}, {"member": "a point 0.1 Å from the highest atom, which is O", "note": "In r²SCAN: The Ar is reflected, and keeps 0.23 eV (0.7% of its energy). Nothing else leaves within 364 fs. The computing time ran out before the impact was over, so the slab wasn't relaxed. The run in r²SCAN was stopped early, at 364 fs. Its own record lists a doubt.", "r²SCAN": 0.7}, {"member": "a point 0.1 Å from the middle of the widest gap between the top atoms", "note": "In r²SCAN: The Ar is reflected, and keeps 1.57 eV (4.5% of its energy). Nothing else leaves within 432 fs. Once relaxed, atoms of the slab that have moved by over 1 Å: 2 In, 3 Zn and 3 O (the deepest began 5.5 Å beneath the host's top). The furthest move is 2.58 Å. Bonds between its remaining atoms that are broken: 5 In–O, 4 Zn–O and 1 Ga–O. New ones: 8 In–O, 4 Zn–O and 1 Ga–O (1.86 to 2.53 Å).", "r²SCAN": 4.5, "PBEsol": 4.8}, {"member": "point 1 of an evenly scattered sequence", "note": "In r²SCAN: The Ar is reflected, and keeps 0.91 eV (2.6% of its energy). Nothing else leaves within 296 fs. Once relaxed, atoms of the slab that have moved by over 1 Å: 2 Ga, 1 Zn and 3 O (the deepest began 4.3 Å beneath the host's top). The furthest move is 2.83 Å. Bonds between its remaining atoms that are broken: 5 Ga–O, 2 Zn–O and 1 In–O. New ones: 6 Ga–O and 5 Zn–O (1.85 to 2.30 Å).", "r²SCAN": 2.6}]}, {"quantity": "the projectile's greatest depth beneath the host's highest atom, in Å", "methods_and_checks": ["Each value is from one trajectory of a neutral atom into a slab at rest, by Born–Oppenheimer dynamics in VASP in the functional that is named. It hasn't been checked against measurements."], "members": [{"member": "a point 0.1 Å from the highest In atom", "note": "The run in r²SCAN was stopped early, at 316 fs. Its own record lists a doubt.", "r²SCAN": -0.2}, {"member": "a point 0.1 Å from the highest atom, which is O", "note": "The run in r²SCAN was stopped early, at 364 fs. Its own record lists a doubt.", "r²SCAN": 0.05}, {"member": "a point 0.1 Å from the middle of the widest gap between the top atoms", "r²SCAN": 3.82, "PBEsol": 3.87}, {"member": "point 1 of an evenly scattered sequence", "r²SCAN": 1.34}]}, {"quantity": "the greatest kinetic energy of any of the slab's atoms, in eV", "methods_and_checks": ["Each value is from one trajectory of a neutral atom into a slab at rest, by Born–Oppenheimer dynamics in VASP in the functional that is named. It hasn't been checked against measurements."], "members": [{"member": "a point 0.1 Å from the highest In atom", "note": "The run in r²SCAN was stopped early, at 316 fs. Its own record lists a doubt.", "r²SCAN": 18.55}, {"member": "a point 0.1 Å from the highest atom, which is O", "note": "The run in r²SCAN was stopped early, at 364 fs. Its own record lists a doubt.", "r²SCAN": 21.83}, {"member": "a point 0.1 Å from the middle of the widest gap between the top atoms", "r²SCAN": 7.54, "PBEsol": 6.68}, {"member": "point 1 of an evenly scattered sequence", "r²SCAN": 12.2}]}, {"quantity": "the potential energy at the step with the greatest force on the projectile, in eV", "methods_and_checks": ["Single points in VASP on structures from one r²SCAN trajectory for each member, counted from the slab at rest and the projectile far away. All the methods share those structures, and what an impact leaves is partly chance, so their agreement doesn't make a jump between members a trend. No such energy has been checked against a measurement."], "members": [{"member": "a point 0.1 Å from the highest In atom", "note": "The run in r²SCAN was stopped early, at 316 fs. Its own record lists a doubt.", "r²SCAN": 25.25, "r²SCAN+rVV10": 25.11, "PBEsol": 24.36, "RPBE": 26.0}, {"member": "a point 0.1 Å from the highest atom, which is O", "note": "The run in r²SCAN was stopped early, at 364 fs. Its own record lists a doubt.", "r²SCAN": 15.56, "r²SCAN+rVV10": 15.38, "PBEsol": 14.46, "RPBE": 15.91}, {"member": "a point 0.1 Å from the middle of the widest gap between the top atoms", "r²SCAN": 19.12, "r²SCAN+rVV10": 18.71, "PBEsol": 17.89, "RPBE": 19.92}, {"member": "point 1 of an evenly scattered sequence", "r²SCAN": 19.07, "r²SCAN+rVV10": 18.87, "PBEsol": 18.05, "RPBE": 19.78}], "agreement": {"margin": 0.2, "all methods": {"on_each_member's_sign": {"agree": 4, "disagree": 0}, "on_each_pair's_order": {"agree": 5, "disagree": 0, "too_close_to_tell": 1}}, "r²SCAN+rVV10 against r²SCAN": {"on_each_member's_sign": {"agree": 4, "disagree": 0}, "on_each_pair's_order": {"agree": 5, "disagree": 0, "too_close_to_tell": 1}, "mean_difference": -0.232, "mean_absolute_difference_as_percent_of_the_mean_size": 1.2, "mean_absolute_difference_in_changes_between_members_as_percent_of_their_mean_size": 2.9}, "PBEsol against r²SCAN": {"on_each_member's_sign": {"agree": 4, "disagree": 0}, "on_each_pair's_order": {"agree": 5, "disagree": 0, "too_close_to_tell": 1}, "mean_difference": -1.06, "mean_absolute_difference_as_percent_of_the_mean_size": 5.4, "mean_absolute_difference_in_changes_between_members_as_percent_of_their_mean_size": 3.8}, "RPBE against r²SCAN": {"on_each_member's_sign": {"agree": 4, "disagree": 0}, "on_each_pair's_order": {"agree": 5, "disagree": 0, "too_close_to_tell": 1}, "mean_difference": 0.653, "mean_absolute_difference_as_percent_of_the_mean_size": 3.3, "mean_absolute_difference_in_changes_between_members_as_percent_of_their_mean_size": 4.8}}}, {"quantity": "the lasting energy of the relaxed slab and of all that left it, in eV", "methods_and_checks": ["Single points in VASP on structures from one r²SCAN trajectory for each member, counted from the slab at rest and the projectile far away. All the methods share those structures, and what an impact leaves is partly chance, so their agreement doesn't make a jump between members a trend. No such energy has been checked against a measurement. The periodic cells are small, which can change what leaves and the damage. Such cells were tested against much larger ones with Ar, on a learned potential. Where either cell lost an atom off its top, both lost as many in about 70%. The counts of broken bonds differed by 28% of their mean. Bonds are judged by distance."], "members": [{"member": "a point 0.1 Å from the highest In atom", "note": "The computing time ran out before the impact was over, so the slab wasn't relaxed. The run in r²SCAN was stopped early, at 316 fs. Its own record lists a doubt."}, {"member": "a point 0.1 Å from the highest atom, which is O", "note": "The computing time ran out before the impact was over, so the slab wasn't relaxed. The run in r²SCAN was stopped early, at 364 fs. Its own record lists a doubt."}, {"member": "a point 0.1 Å from the middle of the widest gap between the top atoms", "r²SCAN": 3.16, "r²SCAN+rVV10": 3.21, "PBEsol": 2.85, "RPBE": 2.57}, {"member": "point 1 of an evenly scattered sequence", "r²SCAN": 2.82, "r²SCAN+rVV10": 2.82, "PBEsol": 2.63, "RPBE": 2.43}], "agreement": {"margin": 0.3, "all methods": {"on_each_member's_sign": {"agree": 2, "disagree": 0}, "on_each_pair's_order": {"agree": 0, "disagree": 0, "too_close_to_tell": 1}}, "r²SCAN+rVV10 against r²SCAN": {"on_each_member's_sign": {"agree": 2, "disagree": 0}, "on_each_pair's_order": {"agree": 1, "disagree": 0}, "mean_difference": 0.025, "mean_absolute_difference_as_percent_of_the_mean_size": 0.8, "mean_absolute_difference_in_changes_between_members_as_percent_of_their_mean_size": 14.7}, "PBEsol against r²SCAN": {"on_each_member's_sign": {"agree": 2, "disagree": 0}, "on_each_pair's_order": {"agree": 0, "disagree": 0, "too_close_to_tell": 1}, "mean_difference": -0.25, "mean_absolute_difference_as_percent_of_the_mean_size": 8.4, "mean_absolute_difference_in_changes_between_members_as_percent_of_their_mean_size": 35.3}, "RPBE against r²SCAN": {"on_each_member's_sign": {"agree": 2, "disagree": 0}, "on_each_pair's_order": {"agree": 0, "disagree": 0, "too_close_to_tell": 1}, "mean_difference": -0.49, "mean_absolute_difference_as_percent_of_the_mean_size": 16.4, "mean_absolute_difference_in_changes_between_members_as_percent_of_their_mean_size": 58.8}}}]}